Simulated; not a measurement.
{"formula": "GaCr2Ti2S8", "space_group": "Imm2", "property": "Bader charges", "method": {"name": "r²SCAN, with Bader's analysis of the density", "program": "our DFT code", "known_error": "In our tests on over 100 crystals, our DFT code's and VASP's mean charges of an element differed by 0.01 e in the median, and by about 0.3 e at most, in perchlorates, where our DFT code's match a calculation with all the electrons."}, "notes": ["Sites are numbered by element in the order of the structure's list, and are given only where an element's atoms differ by 0.05 e or more.", "A Bader charge is not an oxidation state: in a salt it's usually smaller, and in an alloy it also counts how the atoms share the space.", "Our own script averages the atoms' charges, and gives any maximum of the density on a bond between two like atoms of a non-metal or metalloid to those atoms.", "Electrons between the atoms, as in an electride, count as an atom's unless the density has a maximum there.", "The remaining notes are on the crystal's structure and ground state.", "Without a U, r²SCAN can turn an insulating sulfide or selenide with moments into a metal, as r²SCAN did GaV₄S₈ in our tests, though most such metals had no gap in HSE06 either.", "r²SCAN can give a metal moments that are too large, or that the real one lacks, and can choose the wrong order."], "values": {"mean_charges_e": {"Ga": 1.34, "Cr": 1.41, "Ti": 1.77, "S": -0.96}, "charges_of_unlike_sites_e": {"S1": -0.9, "S2": -0.99, "S3": -0.95, "S4": -1.01}, "mean_basin_volumes_Å3": {"Ga": 12.9, "Cr": 9.6, "Ti": 9.2, "S": 24.4}}, "structure": {"cell": {"a": 7.027, "b": 7.087, "c": 9.857}, "sites": [["Ga", "2a", 0, 0, 0], ["Cr", "4d", 0, 0.2419, 0.3739], ["Ti", "4c", 0.2168, 0, 0.5983], ["S", "4c", 0.2352, 0, 0.364], ["S", "4c", 0.2668, 0, 0.8617], ["S", "4d", 0, 0.2509, 0.6158], ["S", "4d", 0, 0.2703, 0.1265]], "relaxed_in": "r²SCAN", "starting_structure": "a guess, made by putting other elements into another crystal's structure, and relaxing or resizing it with learned potentials"}, "ground_state": {"method": "r²SCAN", "program": "our DFT code", "energy_above_hull_meV_per_atom": 0, "magnetic_order": "ferromagnetic"}, "run_times": {"this_property": ["Our DFT code, r²SCAN single point with Bader charges (13 atoms, 384 k-points, spin-polarised): 53 s on 16 vCPUs (AMD EPYC)."]}}